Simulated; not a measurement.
{"formula": "Fr2LuInI6", "space_group": "Fm-3m", "property": "effective masses", "method": {"name": "r²SCAN+rVV10 without spin–orbit coupling or phonons, as the bare bands' conductivity masses, averaged over each edge's carriers at 300 K", "program": "The DFT code and BoltzTraP2 26.3.1", "known_error": "In our tests against HSE06 with spin–orbit coupling, r²SCAN's mean masses were 8% off for the electrons of 12 semiconductors and 13% off for the holes of nine, which were mostly too light."}, "notes": ["The distance to the next band is the least at one k-point, among the states within 0.1 eV of the edge.", "Spin–orbit coupling on its heavy atoms can change the masses markedly.", "The remaining notes are on the crystal's structure and ground state.", "Nearly all the compounds of Fr from which the hull is built are copies of like elements' compounds, so a missing competing phase is likelier than usual.", "The gap of a halide in r²SCAN+rVV10 is typically 25 to 35% too narrow, by our tests."], "values": {"electron_mass_mₑ": 0.42, "electron_density_of_states_mass_mₑ": 0.99, "effective_density_of_conduction_states_at_300_K_per_cm3": 2.5e+19, "conduction_bottom_at": "L", "distance_to_the_next_conduction_band_eV": 0.36, "hole_mass_mₑ": 0.58, "hole_density_of_states_mass_mₑ": 1.4, "effective_density_of_valence_states_at_300_K_per_cm3": 4.3e+19, "valence_top_at": "L", "distance_to_the_next_valence_band_eV": 1.16}, "structure": {"cell": {"a": 12.407}, "sites": [["Fr", "8c", 0.25, 0.25, 0.25], ["Lu", "4a", 0, 0, 0], ["In", "4b", 0.5, 0.5, 0.5], ["I", "24e", 0.2377, 0, 0]], "relaxed_in": "r²SCAN+rVV10", "starting_structure": "a guess, made by putting other elements into another crystal's structure, with its cell estimated from like compounds, by learned potentials and a fit to DFT's volumes"}, "ground_state": {"method": "r²SCAN+rVV10", "program": "dft", "energy_above_hull_meV_per_atom": 43, "magnetic_order": "none"}, "run_times": {"this_property": ["r²SCAN+rVV10 single point with band energies (10 atoms, 3×3×3 k-mesh, bands at 10 k-points): 47 s on 4 vCPUs (Intel Xeon).", "r²SCAN+rVV10 single point with band energies, 5 runs (10 atoms, 3×3×3 k-mesh): from 17 s (bands at 34 k-points) to 1.9 min (bands at 320 k-points) on 16 vCPUs (Intel Xeon), summing to 5.3 min.", "BoltzTraP2, band interpolation and Boltzmann transport (10 atoms, 5 bands, 205 irreducible k-points): 4 s on 4 vCPUs (AMD EPYC).", "Together these used 89 vCPU-minutes."]}}